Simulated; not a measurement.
{"series": "Reactions of WBr5 in the gas: insertion at W–Br", "what_changes": "the other molecule", "about": "These values are gathered from the members' own records, and the series may have further members that aren't given here. A pair of members is compared in the methods that have both. The methods disagree on it if two put it in opposite orders, each by more than any stated margin, and it's otherwise too close to tell if one is within that margin. Signs are counted likewise. A percentage is null where the mean size is within the margin. Agreement between methods doesn't show that they're right.", "quantities": [{"quantity": "the reaction's enthalpy at 298 K, in kJ/mol", "methods_and_checks": ["Single points in def2-TZVPD in PySCF, on ωB97X-D3(BJ) structures (or in a few cases ωB97X-V's) that the learned potential OrbMol-v2 proposed, with harmonic thermal terms. Each is one reaction of free molecules in the gas, which was listed by rule, and the pair may react faster in another way. Against measurements on small molecules, ωB97M-V missed three of our five marks. Its reaction enthalpies are off by 7 kJ/mol on average (8%) in 27 cases with no transition metal, which passed, and by 20 (24%) in 14 with one, which missed. Its 16 rates of abstraction are off threefold on average, which passed. Its 12 other rates are off twentyfold, and their changes between like cases by 106%, which missed. The worst are its only two of transition metals: Ti(NMe2)4 with NH3 is ten million times too slow, for no known reason, and Fe(CO)4 with H2, which changes spin, 20,000 times too fast. Its 20 activation energies are off by 7 kJ/mol (42%), which missed. In that order CCSD(T), which lacks that Ti case, is off by 6%, 16%, elevenfold, eightfold and 21%. Four more cases have no calculated rate. Nearly all the rates are of silanes and germanes, and none is of Mo, W, Ru, Rh or Ir, nor of an exchange between centres, a silylation, an addition to an oxo or a transfer of O."], "members": [{"member": "WBr5 + GeH2 → W(GeH2Br)Br4", "note": "Its own record has doubts.", "ωB97M-V": -201.2, "PW6B95-D3(BJ)": -203.9, "PBE0-D3(BJ)": -211.6, "r²SCAN-D4": -201.6}, {"member": "WBr5 + SiCl2 → W(SiBrCl2)Br4", "note": "Its own record has doubts.", "ωB97M-V": -157.0, "PW6B95-D3(BJ)": -165.0, "PBE0-D3(BJ)": -173.2, "r²SCAN-D4": -160.6}, {"member": "WBr5 + SiF2 → W(SiBrF2)Br4", "note": "Its own record has doubts.", "ωB97M-V": -149.2, "PW6B95-D3(BJ)": -156.9, "PBE0-D3(BJ)": -166.0, "r²SCAN-D4": -163.4}, {"member": "WBr5 + SiH2 → W(SiH2Br)Br4", "note": "Its own record has doubts.", "ωB97M-V": -262.2, "PW6B95-D3(BJ)": -269.3, "PBE0-D3(BJ)": -275.5, "r²SCAN-D4": -265.1}, {"member": "WBr5 + SiHCl → W(SiHBrCl)Br4", "note": "Its own record has doubts.", "ωB97M-V": -221.9, "PW6B95-D3(BJ)": -228.9, "PBE0-D3(BJ)": -236.6, "r²SCAN-D4": -225.6}], "agreement": {"margin": 4.0, "all methods": {"on_each_member's_sign": {"agree": 5, "disagree": 0}, "on_each_pair's_order": {"agree": 9, "disagree": 0, "too_close_to_tell": 1}}, "PW6B95-D3(BJ) against ωB97M-V": {"on_each_member's_sign": {"agree": 5, "disagree": 0}, "on_each_pair's_order": {"agree": 10, "disagree": 0}, "mean_difference": -6.5, "mean_absolute_difference_as_percent_of_the_mean_size": 3.3, "mean_absolute_difference_in_changes_between_members_as_percent_of_their_mean_size": 3.9}, "PBE0-D3(BJ) against ωB97M-V": {"on_each_member's_sign": {"agree": 5, "disagree": 0}, "on_each_pair's_order": {"agree": 10, "disagree": 0}, "mean_difference": -14.3, "mean_absolute_difference_as_percent_of_the_mean_size": 7.2, "mean_absolute_difference_in_changes_between_members_as_percent_of_their_mean_size": 5.4}, "r²SCAN-D4 against ωB97M-V": {"on_each_member's_sign": {"agree": 5, "disagree": 0}, "on_each_pair's_order": {"agree": 9, "disagree": 0, "too_close_to_tell": 1}, "mean_difference": -4.96, "mean_absolute_difference_as_percent_of_the_mean_size": 2.5, "mean_absolute_difference_in_changes_between_members_as_percent_of_their_mean_size": 9.8}}}]}